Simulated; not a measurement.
{"title": "O dissolved in NbAl₃, between its sites and at its vacancies", "series": ["Light impurities in NbAl₃, at Al vacancies", "Light impurities in NbAl₃, at Nb vacancies", "Light impurities in NbAl₃, between the sites", "O in intermetallic compounds, at vacancies", "O in intermetallic compounds, between the sites"], "method": "Plane-wave PAW DFT in VASP 6.6.1, in a neutral periodic cell of the ideal crystal, of fixed size, with no spin–orbit coupling. The supercells have no spin, though PBEsol tested the guest's main structures for a moment. The learned potentials PET-OMat-S 1.0 and PET-MAD-S 1.6 proposed structures and shaped the optimiser's steps, and give none of the values. r²SCAN relaxed them with quicker settings: a coarse 2×2×2 k-mesh, a smearing of 0.2 eV, a cutoff of 400 eV, and softer PAW datasets, some with fewer semicore shells. Those also gave the guest's force constants, by central differences with the host held still. Its final energies are single points at 500 eV, with the recommended or harder datasets, on a 5×5×4 mesh in the coarse mesh's density (Harris's energy), extrapolated from a smearing of 0.1 eV to none. For those each structure was given any symmetry that it had within 0.1 Å, and stretched to those datasets' lattice, which was relaxed at 800 eV. r²SCAN+rVV10, PBEsol and RPBE gave single points at those structures on the coarse mesh, stretched to each one's own lattice (for r²SCAN+rVV10 only to first order, by the pressure), and take r²SCAN's correction for the mesh and its force constants. Each relaxed its own gases and elements.", "search": "Each potential relaxed the guest from starts all over the crystal and within 2.8 Å of each vacancy, and shook the lowest forms. Forms with a neighbour of another element in the vacancy, and the guest at that neighbour's site, were also sought. r²SCAN screened the unlike low ones by single points, and relaxed the likeliest. A lower form can be missed, and the guest meets no other defect or guest. Twenty random cases were searched again, harder and from another seed but with the same potentials. They gave no lower interstitial, and one trap that was 0.04 eV lower. ", "definitions": "A solution energy is that of putting one guest atom in the crystal, in the lowest form found, and is positive where that costs energy. It's static unless it has the zero-point energies, of the guest and the gas alone. At a vacancy the guest may take the empty site or lie beside it, and the removed atom joins its own pure element (face-centred cubic Al; body-centred cubic Nb), so those energies are lower in a crystal that is poor in that element, and the sites are not for one equilibrium. A binding energy is that gained when an interstitial guest meets a vacancy that is already there. A solubility is the guests per host atom in equilibrium with 1 bar of each named gas, for an ideal gas and guests that don't meet. Above about −2 it only says how far the guest's activity must fall for the solution to be dilute, and any compound that the guest forms with the host would cap it. Values at a temperature count the guest's own harmonic vibrations and its equivalent places, but not the host's vibrations, expansion, melting or changes of phase, which can be worth a decade or two. A relaxation volume is the defect's swelling of the crystal at a fixed shape: the rise in the cell's pressure times its volume, over the bulk modulus for an even scaling of the perfect crystal. A free crystal's can differ much where the crystal is anisotropic or its atoms shift under pressure, and a small one even in sign. The strain energy is roughly what the even swelling would release, and hasn't been taken off.", "known_errors": "We found no sound measurement for this sort of guest and host, so these values are unchecked. In tests, a still finer mesh moved solution and binding energies by up to 0.07 eV (6%) in eight cases, harder datasets at 600 eV by up to 0.04 eV (1%) in six, and a self-consistent density moved five solution energies by up to 0.03 eV (1%). Seventeen metals' vacancies were within 3% of a second program's. The fine mesh's own correction can be 0.6 eV (20 to 60%), so the other methods, which borrow it, aren't wholly independent. The cell's size wasn't tested. Relaxation volumes come from the coarse mesh, and were up to 12% off for five interstitials, and probably about 20% for copper's vacancy, though one doubtful test gave 50%.", "host": {"name": "NbAl₃", "structure": "TiAl₃ type", "space_group": "I4/mmm (139)", "r²SCAN lattice constants, Å": [3.831, 3.831, 8.57], "r²SCAN bulk modulus, under a uniform stretch with no relaxation, GPa": 137, "supercell": "108 sites, about 12 Å or more from their images", "formation energy, eV per atom": {"r²SCAN": -0.48, "r²SCAN+rVV10": -0.48, "PBEsol": -0.42, "RPBE": -0.42}, "r²SCAN mean Bader charges, e": {"Nb": -0.7, "Al": 0.23}}, "forms": {"as an interstitial": {"solution energy, eV": {"from O₂ gas": {"static": {"r²SCAN": -1.57, "r²SCAN+rVV10": -1.68, "PBEsol": -1.65, "RPBE": -1.08}, "with zero-point energies": {"r²SCAN": -1.56, "r²SCAN+rVV10": -1.67, "PBEsol": -1.64, "RPBE": -1.07}}, "from H₂O, leaving H₂": {"static": {"r²SCAN": 0.92, "r²SCAN+rVV10": 0.81, "PBEsol": 0.99, "RPBE": 1.29}, "with zero-point energies": {"r²SCAN": 0.67, "r²SCAN+rVV10": 0.57, "PBEsol": 0.75, "RPBE": 1.06}}}, "agreement": "r²SCAN, r²SCAN+rVV10, PBEsol and RPBE put the static solution energy from O₂ gas from -1.68 to -1.08 eV, a spread of 38% of r²SCAN's value.", "log₁₀ of the solubility in this form": {"under O₂": {"100 °C": {"r²SCAN": 16.5, "r²SCAN+rVV10": 17.9, "PBEsol": 17.5, "RPBE": 9.8}, "400 °C": {"r²SCAN": 7.1, "r²SCAN+rVV10": 7.9, "PBEsol": 7.6, "RPBE": 3.4}, "800 °C": {"r²SCAN": 2.8, "r²SCAN+rVV10": 3.3, "PBEsol": 3.2, "RPBE": 0.5}}, "under H₂O and H₂": {"100 °C": {"r²SCAN": -11.8, "r²SCAN+rVV10": -10.4, "PBEsol": -12.9, "RPBE": -17.0}, "400 °C": {"r²SCAN": -7.4, "r²SCAN+rVV10": -6.6, "PBEsol": -8.0, "RPBE": -10.3}, "800 °C": {"r²SCAN": -5.2, "r²SCAN+rVV10": -4.7, "PBEsol": -5.6, "RPBE": -7.0}}}, "r²SCAN's lowest form": {"form": "The guest lies 1.92 Å from the nearest site, which is one of Al.", "guest's nearest atoms' distances, Å": {"Al": [1.98, 1.98, 1.98, 1.98, 2.41], "Nb": [2.17]}, "guest's Bader charge, e": -1.89, "guest's Bader volume, Å³": 11.5, "quanta of the guest's vibrations, meV": [33, 33, 56], "relaxation volume, Å³": 6.1, "strain energy of the fixed cell, eV": 0.01, "atoms around the guest (x y z from it, Å)": "Al 1.97 0.00 0.23; Al 0.00 -1.97 0.23; Al 0.00 1.97 0.23; Al -1.97 0.00 0.23; Nb 0.00 0.00 -2.17; Al 0.00 0.00 2.41; Al 1.92 -1.92 -2.02; Al 1.92 1.92 -2.02; Al -1.92 -1.92 -2.02; Al -1.92 1.92 -2.02"}}, "at the Al vacancy": {"site": "Al has 2 kinds of site, and its lowest vacancy found is on the Wyckoff site 2b alone, and on the site 4d with the guest, so the binding energy includes that move.", "lone vacancy's formation energy, eV": {"r²SCAN": 2.44, "r²SCAN+rVV10": 2.51, "PBEsol": 2.31, "RPBE": 2.07}, "solution energy, with the making of the vacancy, eV": {"from O₂ gas": {"static": {"r²SCAN": 0.26, "r²SCAN+rVV10": 0.22, "PBEsol": 0.08, "RPBE": 0.43}, "with zero-point energies": {"r²SCAN": 0.29, "r²SCAN+rVV10": 0.24, "PBEsol": 0.11, "RPBE": 0.46}}, "from H₂O, leaving H₂": {"static": {"r²SCAN": 2.75, "r²SCAN+rVV10": 2.71, "PBEsol": 2.72, "RPBE": 2.79}, "with zero-point energies": {"r²SCAN": 2.52, "r²SCAN+rVV10": 2.48, "PBEsol": 2.5, "RPBE": 2.58}}}, "binding energy, eV": {"static": {"r²SCAN": 0.61, "r²SCAN+rVV10": 0.61, "PBEsol": 0.58, "RPBE": 0.56}, "with zero-point energies": {"r²SCAN": 0.6, "r²SCAN+rVV10": 0.6, "PBEsol": 0.56, "RPBE": 0.55}}, "agreement": "r²SCAN, r²SCAN+rVV10, PBEsol and RPBE put the static binding energy from 0.56 to 0.61 eV, a spread of 8% of r²SCAN's value.", "log₁₀ of the vacancies per host atom that would trap half of the guests": {"100 °C": {"r²SCAN": -9.1, "r²SCAN+rVV10": -9.1, "PBEsol": -8.6, "RPBE": -8.5}, "400 °C": {"r²SCAN": -5.4, "r²SCAN+rVV10": -5.4, "PBEsol": -5.2, "RPBE": -5.1}, "800 °C": {"r²SCAN": -3.7, "r²SCAN+rVV10": -3.7, "PBEsol": -3.6, "RPBE": -3.5}}, "in r²SCAN": {"form": "The guest lies 1.81 Å from the nearest site, which is one of Al. Site with no atom of its own within 0.7 Å: Al (2.0 Å from the guest).", "guest's nearest atoms' distances, Å": {"Al": [1.89, 1.89, 1.89, 2.25], "Nb": [2.18]}, "guest's Bader charge, e": -1.82, "guest's Bader volume, Å³": 12.4, "quanta of the guest's vibrations, meV": [45, 53, 56], "relaxation volume, Å³": 3.2, "strain energy of the fixed cell, eV": 0.0, "atoms around the guest (x y z from it, Å)": "Al -0.24 -1.87 0.19; Al -0.24 1.87 0.19; Al 1.88 0.00 0.19; Nb -0.11 0.00 -2.17; Al -0.18 0.00 2.24; Al 1.81 -1.92 -2.05; Al 1.81 1.92 -2.05; Al -2.05 -1.88 -2.02; Al -2.05 1.88 -2.02; Nb 1.81 1.92 2.29; Nb 1.81 -1.92 2.29"}}, "at the Nb vacancy": {"lone vacancy's formation energy, eV": {"r²SCAN": 2.8, "r²SCAN+rVV10": 2.84, "PBEsol": 2.49, "RPBE": 2.37}, "solution energy, with the making of the vacancy, eV": {"from O₂ gas": {"static": {"r²SCAN": -0.74, "r²SCAN+rVV10": -0.81, "PBEsol": -0.98, "RPBE": -0.56}, "with zero-point energies": {"r²SCAN": -0.73, "r²SCAN+rVV10": -0.8, "PBEsol": -0.97, "RPBE": -0.55}}, "from H₂O, leaving H₂": {"static": {"r²SCAN": 1.75, "r²SCAN+rVV10": 1.68, "PBEsol": 1.65, "RPBE": 1.8}, "with zero-point energies": {"r²SCAN": 1.5, "r²SCAN+rVV10": 1.44, "PBEsol": 1.42, "RPBE": 1.57}}}, "binding energy, eV": {"static": {"r²SCAN": 1.97, "r²SCAN+rVV10": 1.97, "PBEsol": 1.83, "RPBE": 1.85}, "with zero-point energies": {"r²SCAN": 1.97, "r²SCAN+rVV10": 1.97, "PBEsol": 1.83, "RPBE": 1.85}}, "agreement": "r²SCAN, r²SCAN+rVV10, PBEsol and RPBE put the static binding energy from 1.83 to 1.97 eV, a spread of 7% of r²SCAN's value.", "log₁₀ of the vacancies per host atom that would trap half of the guests": {"100 °C": {"r²SCAN": -27.2, "r²SCAN+rVV10": -27.2, "PBEsol": -25.3, "RPBE": -25.6}, "400 °C": {"r²SCAN": -15.3, "r²SCAN+rVV10": -15.4, "PBEsol": -14.3, "RPBE": -14.4}, "800 °C": {"r²SCAN": -9.8, "r²SCAN+rVV10": -9.8, "PBEsol": -9.2, "RPBE": -9.3}}, "in r²SCAN": {"form": "The guest lies 1.6 Å from the nearest site, which is one of Nb. Site with no atom of its own within 0.7 Å: Nb (1.6 Å from the guest).", "guest's nearest atoms' distances, Å": {"Al": [1.99, 1.99, 1.99, 1.99]}, "guest's Bader charge, e": -1.86, "guest's Bader volume, Å³": 14.1, "quanta of the guest's vibrations, meV": [40, 40, 40], "relaxation volume, Å³": -1.8, "strain energy of the fixed cell, eV": 0.0, "atoms around the guest (x y z from it, Å)": "Al -1.91 0.00 0.56; Al 1.91 0.00 0.56; Al 0.00 -1.91 0.56; Al 0.00 1.91 0.56; Al 0.00 0.00 2.79; Al -1.87 -1.87 -1.64; Al -1.87 1.87 -1.64; Al 1.87 -1.87 -1.64; Al 1.87 1.87 -1.64"}}}, "run_times": ["a perfect crystal, relaxed in r²SCAN in VASP, 4 runs (1 to 4 atoms): 50 to 892 s each on 32 vCPUs (AMD EPYC).", "a perfect crystal, relaxed in PBEsol in VASP, 3 runs (1 to 4 atoms): 27 to 309 s each on 32 vCPUs (AMD EPYC).", "a perfect crystal, relaxed in RPBE in VASP, 3 runs (1 to 4 atoms): 27 to 471 s each on 32 vCPUs (AMD EPYC, Intel Xeon).", "a perfect crystal, relaxed in r²SCAN+rVV10 in VASP, 3 runs (1 to 4 atoms): 52 to 593 s each on 32 vCPUs (AMD EPYC).", "a reference gas, relaxed in r²SCAN in VASP, with its vibrations, 3 runs (2 to 3 atoms): 197 to 478 s each on 16 vCPUs (AMD EPYC).", "a reference gas, relaxed in PBEsol in VASP, with its vibrations, 3 runs (2 to 3 atoms): 195 to 297 s each on 16 vCPUs (AMD EPYC, Intel Xeon).", "a reference gas, relaxed in RPBE in VASP, with its vibrations, 3 runs (2 to 3 atoms): 90 to 297 s each on 16 vCPUs (AMD EPYC, Intel Xeon).", "a reference gas, relaxed in r²SCAN+rVV10 in VASP, with its vibrations, 3 runs (2 to 3 atoms): 550 to 1,077 s each on 16 vCPUs (AMD EPYC).", "single points in r²SCAN and r²SCAN+rVV10 in VASP, with Bader charges by critic2, and r²SCAN's levels on the fine mesh, 10 runs (107 to 109 atoms): 1,783 to 4,452 s each on 32 vCPUs (AMD EPYC, Intel Xeon).", "a PBEsol single point in VASP, on the coarse mesh, 10 runs (107 to 109 atoms): 289 to 727 s each on 16 vCPUs (AMD EPYC, Intel Xeon).", "a RPBE single point in VASP, on the coarse mesh, 10 runs (107 to 109 atoms): 448 to 1,039 s each on 16 vCPUs (AMD EPYC, Intel Xeon).", "a search for forms and paths with the learned potential PET-OMat-S 1.0, which only proposes structures (109 atoms): 480 s on 8 vCPUs (AMD EPYC).", "a search for forms and paths with the learned potential PET-MAD-S 1.6, which only proposes structures (109 atoms): 963 s on 8 vCPUs (AMD EPYC).", "the choice of the next runs, with any further paths from the learned potential PET-OMat-S 1.0, 5 runs: 2 to 3 s each on 4 vCPUs (AMD EPYC, Intel Xeon).", "a r²SCAN single point in VASP, to screen a proposed structure, 29 runs (107 to 109 atoms): 364 to 1,610 s each on 16 vCPUs (AMD EPYC, Intel Xeon).", "a r²SCAN relaxation in VASP, with the guest's force constants, 5 runs (108 to 109 atoms): 1,411 to 3,986 s each on 32 vCPUs (AMD EPYC, Intel Xeon).", "a r²SCAN search for a saddle in VASP, with the guest's force constants and a descent to its ends, 5 runs (109 atoms): 2,938 to 6,728 s each on 32 vCPUs (AMD EPYC).", "PBEsol single points in VASP, with and without spin, 4 runs (108 to 109 atoms): 1,337 to 1,731 s each on 16 vCPUs (AMD EPYC, Intel Xeon).", "a search for single sites' forms with the learned potential PET-MAD-S 1.6, which only proposes structures, 2 runs (107 atoms): 282 to 383 s each on 4 vCPUs (Intel Xeon).", "a search for single sites' forms with the learned potential PET-OMat-S 1.0, which only proposes structures, 2 runs (107 atoms): 157 to 212 s each on 4 vCPUs (Intel Xeon).", "a r²SCAN relaxation in VASP, 2 runs (107 atoms): 784 to 1,530 s each on 32 vCPUs (AMD EPYC, Intel Xeon).", "a search for the guest's forms at a vacancy with the learned potential PET-OMat-S 1.0, which only proposes structures, 4 runs (108 atoms): 112 to 241 s each on 8 vCPUs (AMD EPYC, Intel Xeon).", "a search for the guest's forms at a vacancy with the learned potential PET-MAD-S 1.6, which only proposes structures, 2 runs (108 atoms): 230 to 408 s each on 8 vCPUs (AMD EPYC)."]}